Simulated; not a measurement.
{"series": "Adsorption of the chlorosilanes on GaN(0001), with three Cl for every four top Ga atoms", "what_changes": "the number of Cl", "about": "These values are gathered from the members' own records, and the series may have further members that aren't given here. A pair of members is compared in the methods that have both. The methods disagree on it if two put it in opposite orders, each by more than any stated margin, and it's otherwise too close to tell if one is within that margin. Signs are counted likewise. A percentage is null where the mean size is within the margin. Agreement between methods doesn't show that they're right.", "quantities": [{"quantity": "adsorption energy, in eV", "methods_and_checks": ["Plane-wave PAW DFT, with one adsorbate in a periodic slab's cell. A learned potential proposed the poses, r²SCAN+rVV10 relaxed the best, and the other functionals took its lowest structure, which they relaxed again on metals and left as it was elsewhere, so another form may be lower in them. Each value is for the lowest structure found in which the adsorbate stays whole, counted from the clean slab and the free adsorbate, and is negative for binding. A member that reacted in every start, or in effect in its lowest structure, is missing. Reactions weren't searched for and no barrier was calculated, so a member with no remark on a lower product may be only metastable too. Members can also differ in their cell, as each one's coverage shows, and unlike surfaces in their slab's thickness and in how fully they're ended."], "members": [{"member": "SiH4", "note": "1.0 per nm²; no bond to the surface; its class is unchecked against measurements", "r²SCAN+rVV10": -0.15, "rev-vdW-DF2": -0.15, "RPBE-D3": -0.15, "HSE06-D3": -0.22, "ωB97M-V": -0.19}, {"member": "SiH2Cl2", "note": "1.0 per nm²; no bond to the surface; its class is unchecked against measurements", "r²SCAN+rVV10": -0.29, "rev-vdW-DF2": -0.27, "RPBE-D3": -0.27, "HSE06-D3": -0.39, "ωB97M-V": -0.34}, {"member": "SiCl4", "note": "1.0 per nm²; no bond to the surface, with 3 Ga–Cl bonds of the slab opened; its class is unchecked against measurements", "r²SCAN+rVV10": -0.35, "rev-vdW-DF2": -0.31, "RPBE-D3": -0.31, "HSE06-D3": -0.46, "ωB97M-V": -0.41}], "agreement": {"margin": 0.05, "all methods": {"on_each_member's_sign": {"agree": 3, "disagree": 0}, "on_each_pair's_order": {"agree": 2, "disagree": 0, "too_close_to_tell": 1}}, "rev-vdW-DF2 against r²SCAN+rVV10": {"on_each_member's_sign": {"agree": 3, "disagree": 0}, "on_each_pair's_order": {"agree": 2, "disagree": 0, "too_close_to_tell": 1}, "mean_difference": 0.02, "mean_absolute_difference_as_percent_of_the_mean_size": 7.6, "mean_absolute_difference_in_changes_between_members_as_percent_of_their_mean_size": 20.0}, "RPBE-D3 against r²SCAN+rVV10": {"on_each_member's_sign": {"agree": 3, "disagree": 0}, "on_each_pair's_order": {"agree": 2, "disagree": 0, "too_close_to_tell": 1}, "mean_difference": 0.02, "mean_absolute_difference_as_percent_of_the_mean_size": 7.6, "mean_absolute_difference_in_changes_between_members_as_percent_of_their_mean_size": 20.0}, "HSE06-D3 against r²SCAN+rVV10": {"on_each_member's_sign": {"agree": 3, "disagree": 0}, "on_each_pair's_order": {"agree": 3, "disagree": 0}, "mean_difference": -0.0933, "mean_absolute_difference_as_percent_of_the_mean_size": 35.4, "mean_absolute_difference_in_changes_between_members_as_percent_of_their_mean_size": 20.0}, "ωB97M-V against r²SCAN+rVV10": {"on_each_member's_sign": {"agree": 3, "disagree": 0}, "on_each_pair's_order": {"agree": 3, "disagree": 0}, "mean_difference": -0.05, "mean_absolute_difference_as_percent_of_the_mean_size": 19.0, "mean_absolute_difference_in_changes_between_members_as_percent_of_their_mean_size": 10.0}}}]}